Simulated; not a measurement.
{"formula": "Zr3Mn2Au", "space_group": "P4/mmm", "property": "Bader charges", "method": {"name": "r²SCAN, with Bader's analysis of the density", "program": "our DFT code", "known_error": "In our tests on over 100 crystals, our DFT code's and VASP's mean charges of an element differed by 0.01 e in the median, and by about 0.3 e at most, in perchlorates, where our DFT code's match a calculation with all the electrons."}, "notes": ["Sites are numbered by element in the order of the structure's list, and are given only where an element's atoms differ by 0.05 e or more.", "A Bader charge is not an oxidation state: in a salt it's usually smaller, and in an alloy it also counts how the atoms share the space.", "Our own script averages the atoms' charges, and gives any maximum of the density on a bond between two like atoms of a non-metal or metalloid to those atoms.", "Electrons between the atoms, as in an electride, count as an atom's unless the density has a maximum there.", "The values leave out spin–orbit coupling.", "The remaining notes are on the crystal's structure and ground state.", "r²SCAN can give a metal moments that are too large, or that the real one lacks, and can choose the wrong order.", "r²SCAN's large moments on Mn made several metals' volumes over 5% too large in our tests."], "caution": "The crystal's structure or ground state is in some doubt; see the notes after the results.", "structure": {"cell": {"a": 3.145, "c": 11.689}, "sites": [["Zr", "1a", 0, 0, 0], ["Zr", "2g", 0, 0, 0.328], ["Mn", "2h", 0.5, 0.5, 0.1654], ["Au", "1d", 0.5, 0.5, 0.5]], "relaxed_in": "r²SCAN", "starting_structure": "a guess, made by putting other elements into a known structure and scaling its cell"}, "values": {"mean_charges_e": {"Zr": 1.01, "Mn": -0.8, "Au": -1.42}, "charges_of_unlike_sites_e": {"Zr1": 0.82, "Zr2": 1.1}, "mean_basin_volumes_Å3": {"Zr": 17.0, "Mn": 20.0, "Au": 24.6}}, "ground_state": {"method": "r²SCAN", "program": "our DFT code", "energy_above_hull_meV_per_atom": 96, "magnetic_order": "ferrimagnetic"}, "notes_on_the_results": {"notes": ["The remaining notes are on the crystal's structure and ground state.", "The crystal's relaxation moved far from the starting structure."]}, "run_times": {"this_property": ["Our DFT code, r²SCAN single point with Bader charges (6 atoms, 968 k-points, spin-polarised): 88 s on 4 vCPUs (AMD EPYC)."]}}